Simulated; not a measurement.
{"series": "Competing phases: perovskite CaTiO₃ with 6 M for Ca and 6 Al for Ti in 8 formula units, with its cations in a quasi-random order, stress-free", "what_changes": "M", "about": "These values are gathered from the members' own records, and the series may have further members that aren't given here. A pair of members is compared in the methods that have both. The methods disagree on it if two put it in opposite orders, each by more than any stated margin, and it's otherwise too close to tell if one is within that margin. Signs are counted likewise. A percentage is null where the mean size is within the margin. Agreement between methods doesn't show that they're right.", "quantities": [{"quantity": "its energy over the compounds into which it could split, in meV per formula unit", "methods_and_checks": ["DFT in VASP at 0 K, in small ordered cells, from structures that the learned potential PET-MAD proposed. Each functional has its own relaxations, but for HSE06, which is on the r²SCAN+rVV10 structures. For such cells it has no check against measurements. A doped cell is one arrangement in one shape of cell, either of which can decide the sign of a change."], "members": [{"member": "La", "note": "As the cell repeats, its remaining Ca and Ti atoms form endless rows of sites under 4 Å apart.", "r²SCAN+rVV10": 66.1, "PBEsol": 53.7, "LDA": 64.5, "HSE06": 52.6}, {"member": "Nd", "note": "As the cell repeats, its remaining Ca and Ti atoms form endless rows of sites under 4 Å apart. ", "r²SCAN+rVV10": 60.6, "PBEsol": 46.3, "LDA": 55.2}, {"member": "Y", "note": "As the cell repeats, its remaining Ca and Ti atoms form endless rows of sites under 4 Å apart. ", "r²SCAN+rVV10": 59.5, "PBEsol": 50.8, "LDA": 49.1, "HSE06": 60.2}], "agreement": {"margin": 1.5, "all methods": {"on_each_member's_sign": {"agree": 3, "disagree": 0}, "on_each_pair's_order": {"agree": 1, "disagree": 2}}, "PBEsol against r²SCAN+rVV10": {"on_each_member's_sign": {"agree": 3, "disagree": 0}, "on_each_pair's_order": {"agree": 2, "disagree": 0, "too_close_to_tell": 1}, "mean_difference": -11.8, "mean_absolute_difference_as_percent_of_the_mean_size": 19.0, "mean_absolute_difference_in_changes_between_members_as_percent_of_their_mean_size": 84.8}, "LDA against r²SCAN+rVV10": {"on_each_member's_sign": {"agree": 3, "disagree": 0}, "on_each_pair's_order": {"agree": 2, "disagree": 0, "too_close_to_tell": 1}, "mean_difference": -5.8, "mean_absolute_difference_as_percent_of_the_mean_size": 9.3, "mean_absolute_difference_in_changes_between_members_as_percent_of_their_mean_size": 133.3}, "HSE06 against r²SCAN+rVV10": {"on_each_member's_sign": {"agree": 2, "disagree": 0}, "on_each_pair's_order": {"agree": 0, "disagree": 1}, "mean_difference": -6.4, "mean_absolute_difference_as_percent_of_the_mean_size": 11.3, "mean_absolute_difference_in_changes_between_members_as_percent_of_their_mean_size": 215.2}}}]}